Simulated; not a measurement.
{"reaction": "Ti(CH3)Cl3 + Al(N(CH3)2)3 → Ti(N(CH3)2)(CH3)Cl2 + Al(N(CH3)2)2Cl", "what": "Exchange of ligands in the gas: Cl on Ti changes places with N(CH3)2 on the Al of Al(N(CH3)2)3.", "about": "One reaction of two uncharged molecules in the gas. The first is a precursor for atomic layer or chemical vapour deposition, a fragment of one or the product of its earlier exchanges, and the other a co-reactant, etchant, by-product or radical that it may meet. Such reactions run where doses overlap, and are only analogues of those on a surface. The reaction was listed by rule, so the same pair may react faster in another way, and its molecules may never have been made. Each is taken as a monomer, though some, such as BH3 and many of Al's, dimerise. Formulas show which atoms are joined, and no multiple bonds.", "method": {"program": "PySCF 2.15.1, in Gaussian basis sets with density fitting. Elements beyond Kr have scalar-relativistic core potentials, and lighter ones no relativity.", "search": "The learned potential OrbMol-v2 searched each molecule's shapes, conformers and spins. It sought the path from random guesses with the bonds half made, and by drawing the free molecules together, and followed each saddle down on both sides. Isomers of one complex are taken to interconvert freely.", "structures": "The lowest few forms of each molecule and the lowest path's saddles were relaxed in ωB97X-D3(BJ), in def2-TZVP with def2-SVP on C and H. So were that path's intermediates, and the reactants' complex and the deepest one where the potential binds them by over 34 kJ/mol, in one whole spin. That functional also gave the harmonic vibrations (by finite differences), the dipoles, the Mayer bond orders and the Hirshfeld charges, whose free atoms are spherical, spin-restricted Hartree–Fock ones.", "energies": "Single points on those structures in def2-TZVPD, with no counterpoise correction. ωB97M-V is the main method, and each molecule has the spin that is lowest in it. Open shells are unrestricted, and so is a singlet saddle, pair's complex or molecule with a partly filled d shell, where ωB97X-D3(BJ) finds that lower. Those states were tested for stability only in that functional, from which the others start. The d⁰ molecules of Cr, Ru and Os were tested too, unless a doubt says otherwise, but are taken as open shells only where all four functionals prefer that by 8 kJ/mol or more, since exact exchange favours it. Other singlet molecules are restricted and untested. r²SCAN has no exact exchange, and usually puts barriers too low. Spin–orbit coupling is left out, but for the levels of free O, OH and halogen atoms, which are from separate first-order PBE0 runs in our DFT code.", "thermal_terms": "Ideal gases at 1 bar, of rigid rotors with unscaled harmonic vibrations, each in one conformer. The entropy of modes under about 100 cm⁻¹ is damped by Grimme's formula. All the methods share these terms.", "rates": "Transition-state theory from the free reactants over each saddle, with Eckart's tunnelling. That is in series with their meeting, as hard spheres 5 Å across, and with the products' parting, by detailed balance with such a meeting (or for a single product, with its falling apart at kT/h). They're forward rates, in the limit of high pressure, with any complex in a steady state. An error of 10 kJ/mol changes one eightfold at 300 °C. The shared entropies' error can be tenfold too, and isn't in the spread."}, "known_errors": ["Against measurements on small molecules, ωB97M-V missed three of our five marks. Its reaction enthalpies are off by 7 kJ/mol on average (8%) in 27 cases with no transition metal, which passed, and by 20 (24%) in 14 with one, which missed. Its 16 rates of abstraction are off threefold on average, which passed. Its 12 other rates are off twentyfold, and their changes between like cases by 106%, which missed. The worst are its only two of transition metals: Ti(NMe2)4 with NH3 is ten million times too slow, for no known reason, and Fe(CO)4 with H2, which changes spin, 20,000 times too fast. Its 20 activation energies are off by 7 kJ/mol (42%), which missed. In that order CCSD(T), which lacks that Ti case, is off by 6%, 16%, elevenfold, eightfold and 21%. Four more cases have no calculated rate. Nearly all the rates are of silanes and germanes, and none is of Mo, W, Ru, Rh or Ir, nor of an exchange between centres, a silylation, an addition to an oxo or a transfer of O.", "In 47 random cases with a rate, most of them small, a separate search from other random starts gave one over ten times higher in 1 (2%), by 300,000 times, and over ten times lower in 2.", "DFT refines only the potential's lowest saddle for a stage, unless that fails. "], "molecules": {"Ti(CH3)Cl3": {"spin": "singlet", "reacting_bonds": ["Ti–Cl 2.17 Å, order 1.15"], "dipole_D": 1.74, "symmetry_number": 3}, "Al(N(CH3)2)3": {"spin": "singlet", "reacting_bonds": ["Al–N 1.78 Å, order 1.11"], "charges_e": ["Al +0.58"], "dipole_D": 0.0, "symmetry_number": 6}, "Ti(N(CH3)2)(CH3)Cl2": {"spin": "singlet", "reacting_bonds": ["Ti–N 1.83 Å, order 1.17"], "dipole_D": 3.93, "symmetry_number": 1}, "Al(N(CH3)2)2Cl": {"spin": "singlet", "reacting_bonds": ["Al–Cl 2.10 Å, order 1.13"], "charges_e": ["Al +0.57"], "dipole_D": 2.26, "symmetry_number": 2}}, "reaction_enthalpy_at_298_K_kJ_mol": {"ωB97M-V": -34.1, "PW6B95-D3(BJ)": -32.6, "PBE0-D3(BJ)": -36.1, "r²SCAN-D4": -33.0, "range": "3.5 kJ/mol, 10% of their mean size", "signs": "agree"}, "of_which_zero_point_kJ_mol": 0.6, "reaction_entropy_at_298_K_J_mol_K": 31.8, "ωB97M-V_reaction_free_energy_at_1_bar_kJ_mol": {"100 °C": -45.8, "200 °C": -48.7, "300 °C": -51.5, "400 °C": -54.3}, "paths": [{"whole_spin": "singlet", "tries": 100, "path": "The lowest found. A lower one may exist.", "stages": [{"no_barrier": "On the potential the free reactants can fall together into the products' complex with no barrier. ωB97X-D3(BJ) single points at 20 places on that approach, from +4 to -151 kJ/mol over those molecules in their lowest spins, show none over 4 kJ/mol, though one between two of them wouldn't show, and that functional and basis tend to bind more than ωB97M-V does."}], "lowest_complexes_found": [{"what": "the products' complex", "enthalpy_over_the_free_reactants_at_298_K_kJ_mol": {"ωB97M-V": -176.2, "PW6B95-D3(BJ)": -176.4, "PBE0-D3(BJ)": -175.3, "r²SCAN-D4": -163.8, "range": "12.6 kJ/mol, 7% of their mean size", "signs": "agree"}, "entropy_at_298_K_J_mol_K": -209.4, "parting": ["Ti–Cl 3.89 Å, order 0.00", "Al–N 1.92 Å, order 0.62"], "forming": ["Ti–N 2.14 Å, order 0.61", "Al–Cl 2.14 Å, order 1.12"], "other_bonds_between_the_two": ["Ti–N 2.14 Å, order 0.61"], "charge_on_the_first_reactants_atoms_e": -0.21}, {"what": "the reactants' complex", "enthalpy_over_the_free_reactants_at_298_K_kJ_mol": {"ωB97M-V": -72.3, "PW6B95-D3(BJ)": -84.8, "PBE0-D3(BJ)": -84.2, "r²SCAN-D4": -80.7, "range": "12.5 kJ/mol, 16% of their mean size", "signs": "agree"}, "entropy_at_298_K_J_mol_K": -203.2, "parting": ["Ti–Cl 2.20 Å, order 1.22", "Al–N 2.00 Å, order 0.48"], "forming": ["Ti–N 1.96 Å, order 0.87", "Al–Cl 3.81 Å, order 0.00"], "other_bonds_between_the_two": ["C–Al 2.04 Å, order 0.70"], "charge_on_the_first_reactants_atoms_e": -0.11}]}], "rates": {"no_saddle": "The methods enter only by the reaction's free energy, so their agreement says nothing of the rate's error.", "°C": [100, 200, 300, 400], "log10_rate_constant_cm3_per_molecule_and_s": {"hard spheres": [-9.6, -9.6, -9.5, -9.5]}, "ωB97M-V_log10_chance_per_collision": [0.0, 0.0, 0.0, 0.0], "ωB97M-V_limited_at_300_°C_by": "the reactants' meeting, so this is only a ceiling, and the need to line up can make the real rate far lower"}, "run_times": ["search over shapes, conformers and spins, with the learned potential OrbMol-v2, 3 runs (8 to 20 atoms): 20 to 63 s each on 4 vCPUs (AMD EPYC, Intel Xeon).", "ωB97X-D3(BJ) relaxations and vibrations, and single points in four functionals, in PySCF, 3 runs (8 to 20 atoms): 237 to 1,005 s each on 8 vCPUs (AMD EPYC).", "search over shapes, conformers and spins, with the learned potential OrbMol-v2 (28 atoms): 123 s on 16 vCPUs (AMD EPYC).", "ωB97X-D3(BJ) relaxations and vibrations, and single points in four functionals, in PySCF (28 atoms): 1,302 s on 16 vCPUs (AMD EPYC).", "search for a reaction's path, with the learned potential OrbMol-v2 (36 atoms): 1,949 s on 16 vCPUs (AMD EPYC).", "ωB97X-D3(BJ) single points along a path, in PySCF (36 atoms): 1,072 s on 32 vCPUs (AMD EPYC).", "ωB97X-D3(BJ) relaxation of a complex, its vibrations, and single points in four functionals, in PySCF, 2 runs (36 atoms): 7,964 to 15,695 s each on 32 vCPUs (AMD EPYC, Intel Xeon)."]}